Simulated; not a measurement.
{"material": "Fd-3m ZrMo₂(111) on P6₃/mmc MoS₂(0001)", "family": "metals on semiconductors and insulators", "design": {"substrate": "MoS2", "film": "ZrMo2", "fit": 1}, "method": "One abrupt interface between two stoichiometric slabs in vacuum, at 0 K, with the film strained to the substrate. Indices are on the axes of each space group's standard setting. Each crystal was relaxed beforehand in r²SCAN+rVV10 in VASP. The learned potential PET-MAD ranked its faces and endings, and with D3 chose the arrangement, and but for magnetic metals and some other magnets set the film's thinning and inner displacements and each slab's far face, which DFT holds as they are. r²SCAN+rVV10 in our DFT code (PAW, 480 eV, dipole correction) relaxed up to 6 Å on each side of the interface, and the same atoms of each slab alone, for up to three pairs of endings. The values are those of the pair with the highest work of separation less the cost of its two cuts, which is the potential's less what the bare slabs gain in DFT. Band edges are those of the unstrained bulk crystals in HSE06, plus any spin–orbit shift from r²SCAN in VASP, lined up by the atoms' potentials in each slab's middle, and followed to the interface along any field there.", "check_against_measurements": {"summary": "The barriers were compared with published measurements on 249 pairs, whatever face was measured and with a pair's two barriers related by its measured gap, and were 0.45 eV off for electrons and 0.53 for holes (root mean square), with the largest misses on wide gaps. Their differences between two substrates under one metal beat predicting none, though for electrons only narrowly without the gaps of over 5 eV, but those between two metals on one substrate didn't: they were 0.44 eV off against 0.38, though 70% of those measured at 0.2 eV or more had the right sign. The works were compared with those of 62 pairs, mostly from liquid drops on ceramics or glass and then raised by 28% (the median by which the solid metals' calculated surface energies exceed their liquids' measured surface tensions), and were 0.76 J/m² too high on average, most of all on nitrides, SiC and diamond, and their differences were worse than predicting none (1.04 against 0.54 J/m²). The dipole is unchecked. Where two metals' barriers were calculated to differ by 0.65 eV or more, the measured difference was typically a third of that, so a ranking of metals is the calculation's, and may not hold in real contacts. The 25 electron barriers that were calculated at 0.6 eV or less, with 1.5 eV or more for holes, were 0.5 eV too low on average. About a fifth of the library was added after this comparison: most of its magnets, ordered alloys and semimetals, every crystal of over 24 atoms, and those with Pr, Nd or a noble gas. Eleven electron barriers with those metals, seven of them Cr's, were then 0.77 eV off, or 0.43 without Cr on BN, which was 2.2 eV too low. Three more were stopped unfinished.", "properties": {"electron barrier": {"bar": "missed, with an error in a change of substrate of 0.63 eV, against a bar of 0.40 and 1.31 for predicting no change", "least_change_taken_as_resolved": "0.65 eV"}, "hole barrier": {"bar": "missed, with an error in a change of substrate of 0.80 eV, against a bar of 0.40 and 1.71 for predicting no change", "least_change_taken_as_resolved": "0.8 eV"}}, "failed": {"a barrier's change between two metals on one substrate": "an error of 0.44 eV, against a bar of 0.40 and 0.38 for predicting no change", "work of separation": "an error in a change of 1.04 J/m², against a bar of 0.45 and 0.54 for predicting no change"}}, "known_limit": "Against measurements of liquid metals on crystals with a gap, this method's works of separation did worse than predicting no change. They are those of ideal, clean faces, and can be many times the measured ones, above all on diamond, SiC and nitrides.", "warnings": ["Nothing tests how far the two crystals would react in time, or whether this interface could be grown. Other faces, endings or oxygen contents can give very different values."], "substrate": {"formula": "MoS2", "space_group": "P6_3/mmc", "lattice_lengths_A": [3.175, 3.175, 12.402], "face": "(0001)", "cells_in_the_ending": 1, "outer_planes_before_relaxing": "S, Mo at 1.6 Å", "on_the_relaxed_bare_face": "each element's outermost atom lies at a depth of 0.0 Å for S and 1.6 Å for Mo", "hse06_gap_eV": 1.45, "r2scan_rvv10_gap_without_spin_orbit_coupling_eV": 1.01, "spin_orbit_coupling_included": true, "bare_ionisation_energy_eV": 5.73, "bare_electron_affinity_eV": 4.29}, "film": {"formula": "ZrMo2", "space_group": "Fd-3m", "lattice_lengths_A": [7.587, 7.587, 7.587], "face": "(111)", "cells_in_the_ending": 1, "outer_planes_before_relaxing": "Zr, Mo at 0.5 Å, Zr at 1.1 Å, Mo₃ at 2.7 Å", "on_the_relaxed_bare_face": "each element's outermost atom lies at a depth of 0.0 Å for Zr and 0.5 Å for Mo", "note": "The lattice lengths are the unstrained crystal's, and the bare levels the strained film's.", "bare_work_function_eV": 3.44}, "fit": "1 cell of ZrMo₂(111) on 3 of MoS₂(0001), with [1-10] along [1-100], in 26.2 Å² and 54 atoms; the film is strained by +2.5% and +2.5% in the plane and −2.5% along its normal", "values": {"electron_barrier_eV": 0.7, "hole_barrier_eV": 0.75, "work_of_separation_J_per_m2": 2.52, "shortest_distance_across_A": 2.44, "interface_dipole_eV": -1.54}, "standard_errors": {}, "definitions": {"electron_barrier_eV": "The substrate's conduction edge less the Fermi level.", "hole_barrier_eV": "The Fermi level less the substrate's valence edge.", "work_of_separation_J_per_m2": "The energy to part the interface into two relaxed slabs, with the film still strained.", "shortest_distance_across_A": "The shortest distance between an atom of the substrate and one of the film.", "interface_dipole_eV": "How far joining raises the film's levels against the substrate's, from where a common vacuum level puts them."}, "search": ["the learned potential PET-MAD, with D3's dispersion, relaxed 30 placings of 3 pairs of endings, and has a work of separation of 2.63 J/m² for this one", "MoS₂ ends, before relaxing and in one cell of its face, in S, Mo at 1.6 Å", "ZrMo₂ ends, before relaxing and in one cell of its face, in Zr, Mo at 0.5 Å, Zr at 1.1 Å, Mo₃ at 2.7 Å"], "other_endings": ["in the same DFT with ZrMo₂ ending in Mo₃, Zr at 1.6 Å, Mo at 2.2 Å, Zr at 2.7 Å, which ranks 0.50 J/m² behind: electron barrier 0.65 eV, hole barrier 0.80 eV, dipole −0.30 eV and work of separation 1.97 J/m², with a bare work function of 4.63 eV for ZrMo₂ and Mo–S nearest across (its joined cell's furthest atom, of Mo, moved 0.23 Å)", "in the same DFT with ZrMo₂ ending in Zr, Mo₃ at 1.6 Å, which ranks 1.12 J/m² behind: electron barrier 0.61 eV, hole barrier 0.84 eV, dipole −1.89 eV and work of separation 1.54 J/m², with a bare work function of 3.01 eV for ZrMo₂ and Zr–S nearest across (its joined cell's furthest atom, of Zr, moved 0.39 Å)"], "bonding": "shortest distance across 2.44 Å (Mo–S, the film's atom first); contacts within 1.17 times their covalent radii and 0.7 Å of both atoms' shortest: Mo–S 11.5 per nm² at 2.44–2.45 Å, Zr–S 22.9 per nm² at 2.48–2.83 Å", "structure": {"cell_A": [[0.0, 5.499, 0.0], [-4.762, -2.749, 0.0], [0.0, 0.0, 48.0]], "symbols": "S Mo S S Mo S S Mo S S Mo S S Mo S S Mo S S Mo S S Mo S S Mo S S Mo S S Mo S S Mo S Mo Mo Mo Zr Mo Zr Mo Mo Mo Zr Mo Zr Mo Mo Mo Zr Mo Zr", "substrate_atoms": 36, "positions_from_the_learned_potential_A": [[-1.59, 0.92, 7.06], [-3.18, 1.83, 8.62], [-1.59, 0.92, 10.17], [-3.17, 1.83, 13.22], [-1.59, 0.92, 14.78], [-3.17, 1.83, 16.33], [-1.59, 0.92, 19.42], [-3.17, 1.83, 20.98], [-1.59, 0.92, 22.53], [-3.18, 1.84, 25.47], [-1.58, 0.91, 26.97], [-3.13, 1.76, 28.7], [-3.18, -1.83, 7.06], [-0.0, 1.83, 8.62], [-3.18, -1.83, 10.17], [-0.0, 1.83, 13.22], [-3.17, -1.83, 14.78], [-0.0, 1.83, 16.33], [-3.17, -1.83, 19.42], [-0.0, 1.83, 20.98], [-3.17, -1.83, 22.53], [-4.74, -0.91, 25.47], [-3.16, 3.67, 27.0], [-0.08, 1.84, 28.7], [-0.0, 3.67, 7.06], [-1.59, -0.92, 8.62], [-0.0, 3.67, 10.17], [-1.59, 4.58, 13.22], [-0.0, 3.67, 14.78], [-1.59, 4.58, 16.33], [-0.0, 3.67, 19.42], [-1.59, 4.58, 20.98], [-0.0, 3.67, 22.53], [-1.58, 4.57, 25.47], [-4.76, 0.92, 27.03], [-1.54, -0.84, 28.7], [-0.77, 4.99, 40.94], [-3.24, 0.93, 40.94], [-0.76, 2.36, 40.94], [-3.18, -1.82, 39.53], [-1.59, 0.93, 38.96], [-0.0, 3.68, 38.4], [-2.38, 2.3, 36.84], [-0.0, 0.92, 36.84], [-2.39, -0.45, 36.84], [-0.0, 3.67, 35.23], [-3.18, -1.82, 34.72], [-1.59, 0.93, 34.17], [-3.99, -0.44, 32.63], [-1.57, 3.68, 32.63], [-3.97, 2.28, 32.63], [-1.59, 0.92, 30.91], [-4.76, 0.92, 30.3], [-3.17, -1.82, 30.25]], "relaxed_positions_A": [[-1.59, 0.92, 7.06], [-3.18, 1.83, 8.62], [-1.59, 0.92, 10.17], [-3.17, 1.83, 13.22], [-1.59, 0.92, 14.78], [-3.17, 1.83, 16.33], [-1.59, 0.92, 19.42], [-3.17, 1.83, 20.98], [-1.59, 0.92, 22.53], [-3.19, 1.85, 25.58], [-1.59, 0.91, 27.1], [-3.15, 1.77, 28.77], [-3.18, -1.83, 7.06], [-0.0, 1.83, 8.62], [-3.18, -1.83, 10.17], [0.0, 1.83, 13.22], [-3.17, -1.83, 14.78], [0.0, 1.83, 16.33], [-3.17, -1.83, 19.42], [0.0, 1.83, 20.98], [-3.17, -1.83, 22.53], [-4.75, -0.91, 25.58], [-3.18, 3.67, 27.14], [-0.07, 1.84, 28.77], [-0.0, 3.67, 7.06], [-1.59, -0.92, 8.62], [-0.0, 3.67, 10.17], [-1.59, 4.58, 13.22], [0.0, 3.67, 14.78], [-1.59, 4.58, 16.33], [0.0, 3.67, 19.42], [-1.59, 4.58, 20.98], [0.0, 3.67, 22.53], [-1.59, 4.57, 25.58], [-4.76, 0.92, 27.12], [-1.55, -0.86, 28.77], [-0.77, 4.98, 41.05], [-3.23, 0.93, 41.04], [-0.76, 2.35, 41.04], [-3.17, -1.83, 39.64], [-1.59, 0.92, 39.07], [0.0, 3.67, 38.51], [-2.38, 2.29, 36.94], [0.0, 0.92, 36.94], [-2.38, -0.45, 36.95], [-0.0, 3.67, 35.33], [-3.18, -1.83, 34.83], [-1.59, 0.92, 34.27], [-3.98, -0.44, 32.7], [-1.57, 3.67, 32.7], [-3.98, 2.28, 32.71], [-1.59, 0.92, 30.97], [-4.77, 0.92, 30.4], [-3.18, -1.83, 30.37]], "largest_force_eV_per_A": 0.035}, "run_times": ["structure search with the learned potential PET-MAD and D3 (54 atoms): 165 s on 16 vCPUs (AMD EPYC).", "r²SCAN+rVV10 potentials and edges of a bulk crystal in our DFT code (6 atoms): 5 s on 16 vCPUs (Intel Xeon).", "HSE06 band edges of a bulk crystal in our DFT code (6 atoms): 6 s on 16 vCPUs (AMD EPYC).", "r²SCAN+rVV10 relaxation of a slab in our DFT code, 7 runs (18 to 54 atoms): 18 to 258 s each on 16 vCPUs (AMD EPYC).", "r²SCAN+rVV10 single point of a slab in our DFT code, 7 runs (18 to 54 atoms): 19 to 210 s each on 16 vCPUs (AMD EPYC, Intel Xeon)."]}